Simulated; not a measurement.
{"series": "The ideal strength of wurtzite crystals in compression along [0 0 0 1]", "what_changes": "the crystal", "about": "These values are gathered from the members' own records, and the series may have further members that aren't given here. A pair of members is compared in the methods that have both. The methods disagree on it if two put it in opposite orders, each by more than any stated margin, and it's otherwise too close to tell if one is within that margin. Signs are counted likewise. A percentage is null where the mean size is within the margin. Agreement between methods doesn't show that they're right.", "quantities": [{"quantity": "the peak stress, in GPa", "methods_and_checks": ["The ideal strength is the first peak of the true stress against the engineering strain, along a path that keeps the cell's periodicity and the symmetry that the load leaves. It is an upper bound for a crystal with no defects, and real ones usually fail far below it. Each functional followed its own path in VASP 6.6.1 (a patched build), but any value of HSE06's is an estimate from a single point. Values of this sort haven't been checked against measurements."], "members": [{"member": "wurtzite AlN", "r2SCAN": 18.2, "PBEsol": 15.4, "RPBE": 17.4, "HSE06": 18.1}, {"member": "wurtzite ZnO", "r2SCAN": 7.46, "PBEsol": 7.73, "RPBE": 8.47, "HSE06": 8.27}, {"member": "wurtzite GaN", "r2SCAN": 33.2, "PBEsol": 30.9, "RPBE": 30.3, "HSE06": 32.8}], "agreement": {"margin": 0.2, "all methods": {"on_each_member's_sign": {"agree": 3, "disagree": 0}, "on_each_pair's_order": {"agree": 3, "disagree": 0}}, "PBEsol against r2SCAN": {"on_each_member's_sign": {"agree": 3, "disagree": 0}, "on_each_pair's_order": {"agree": 3, "disagree": 0}, "mean_difference": -1.61, "mean_absolute_difference_as_percent_of_the_mean_size": 9.1, "mean_absolute_difference_in_changes_between_members_as_percent_of_their_mean_size": 11.9}, "RPBE against r2SCAN": {"on_each_member's_sign": {"agree": 3, "disagree": 0}, "on_each_pair's_order": {"agree": 3, "disagree": 0}, "mean_difference": -0.897, "mean_absolute_difference_as_percent_of_the_mean_size": 8.0, "mean_absolute_difference_in_changes_between_members_as_percent_of_their_mean_size": 15.2}, "HSE06 against r2SCAN": {"on_each_member's_sign": {"agree": 3, "disagree": 0}, "on_each_pair's_order": {"agree": 3, "disagree": 0}, "mean_difference": 0.103, "mean_absolute_difference_as_percent_of_the_mean_size": 2.2, "mean_absolute_difference_in_changes_between_members_as_percent_of_their_mean_size": 4.7}}}, {"quantity": "the strain at the peak, in per cent", "methods_and_checks": ["The ideal strength is the first peak of the true stress against the engineering strain, along a path that keeps the cell's periodicity and the symmetry that the load leaves. It is an upper bound for a crystal with no defects, and real ones usually fail far below it. Each functional followed its own path in VASP 6.6.1 (a patched build), but any value of HSE06's is an estimate from a single point. Values of this sort haven't been checked against measurements."], "members": [{"member": "wurtzite AlN", "r2SCAN": 8.6, "PBEsol": 8.0, "RPBE": 8.8}, {"member": "wurtzite ZnO", "r2SCAN": 8.0, "PBEsol": 9.2, "RPBE": 10.0}, {"member": "wurtzite GaN", "r2SCAN": 12.0, "PBEsol": 12.0, "RPBE": 13.3}], "agreement": {"margin": 2.0, "all methods": {"on_each_member's_sign": {"agree": 3, "disagree": 0}, "on_each_pair's_order": {"agree": 2, "disagree": 0, "too_close_to_tell": 1}}, "PBEsol against r2SCAN": {"on_each_member's_sign": {"agree": 3, "disagree": 0}, "on_each_pair's_order": {"agree": 2, "disagree": 0, "too_close_to_tell": 1}, "mean_difference": 0.2, "mean_absolute_difference_as_percent_of_the_mean_size": 6.3, "mean_absolute_difference_in_changes_between_members_as_percent_of_their_mean_size": 45.0}, "RPBE against r2SCAN": {"on_each_member's_sign": {"agree": 3, "disagree": 0}, "on_each_pair's_order": {"agree": 2, "disagree": 0, "too_close_to_tell": 1}, "mean_difference": 1.17, "mean_absolute_difference_as_percent_of_the_mean_size": 12.2, "mean_absolute_difference_in_changes_between_members_as_percent_of_their_mean_size": 45.0}}}]}